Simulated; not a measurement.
{"material": "amorphous Si₁₅Se₅₂.₇Te₃₂.₃", "family": "chalcogenide glasses", "design": {"Ge": 0, "As": 0, "Sb": 0, "Si": 15, "Ga": 0, "chalcogens": {"Se": 62, "Te": 38}}, "nominal_atomic_percent": {"Si": 15, "Se": 52.7, "Te": 32.3}, "method": "One small cell of this glass, which a learned potential quenched from the melt. r²SCAN-D3 in the DFT code relaxed the atoms without spin, in a cell whose volume the potential had set, and HSE06 was run on the result. A gap lies between a cell's highest filled and lowest empty levels at Γ. The gap without tail states leaves about four orbitals per hundred atoms out of each band. The formation energy is from the elements' crystals, with no correction. The quench is many orders of magnitude faster than any real melt's, and the glass has no hydrogen or pores, so a deposited film may be denser or lighter. This composition may crystallise or unmix when it is really melted. In tests r²SCAN-D3 lowered the potential's resting cells by 20 to 75 meV/atom, so the potential's structures are approximate.", "check_against_measurements": "None of these values has been checked against measurements.", "atoms_in_the_cell": {"Se": 43, "Si": 12, "Te": 26}, "shows_crystalline_order": false, "formation_energy_ev_per_atom": -0.108, "r2scan_gap_ev": 0.168, "r2scan_gap_without_tail_states_ev": 1.274, "hse06_gap_ev": 0.258, "hse06_gap_without_tail_states_ev": 1.722, "relaxation": {"converged": true, "steps": 22, "energy_change_ev": -3.102, "largest_force_left_ev_per_angstrom": 0.038}, "structure_from_the_learned_potential": {"cubic_cell_side_angstrom": 13.984, "positions_angstrom": {"Se": [[5.766, 8.764, 5.101], [9.238, 4.318, 9.508], [2.959, 7.771, 2.643], [5.625, 1.856, 0.471], [2.938, 8.144, 7.271], [11.458, 13.071, 12.247], [9.241, 2.113, 10.374], [8.306, 13.244, 7.888], [5.052, 5.555, 0.341], [11.873, 11.408, 13.795], [4.209, 7.412, 10.66], [3.349, 11.467, 8.719], [12.164, 0.075, 8.744], [1.621, 6.573, 13.28], [3.25, 4.627, 8.333], [5.152, 11.52, 10.295], [7.551, 8.497, 10.897], [4.878, 1.091, 8.258], [2.063, 4.405, 2.41], [11.909, 3.222, 6.802], [12.656, 6.929, 2.252], [12.008, 3.043, 12.238], [1.86, 0.153, 3.444], [5.466, 1.243, 10.581], [1.482, 10.015, 11.814], [6.164, 6.562, 8.096], [0.57, 6.759, 9.842], [9.281, 1.106, 0.06], [8.496, 4.431, 13.406], [3.605, 12.992, 12.755], [9.976, 3.836, 3.297], [2.355, 10.494, 4.699], [4.393, 5.272, 5.096], [4.297, 9.402, 13.781], [7.707, 3.144, 2.948], [10.948, 12.355, 1.811], [0.802, 6.411, 5.469], [9.075, 11.035, 2.426], [1.255, 11.282, 1.266], [8.006, 6.113, 6.635], [2.452, 3.0, 12.778], [8.916, 7.481, 3.311], [9.281, 9.693, 5.999]], "Si": [[4.627, 3.542, 13.285], [2.882, 8.273, 12.354], [7.912, 7.979, 5.307], [7.763, 2.682, 0.701], [2.94, 6.068, 1.105], [4.787, 7.139, 6.371], [2.509, 5.991, 3.995], [2.703, 11.008, 13.488], [9.753, 2.733, 12.519], [2.706, 6.734, 9.073], [2.57, 12.019, 2.985], [9.981, 9.432, 3.826]], "Te": [[7.052, 10.298, 9.125], [5.023, 12.048, 2.424], [5.676, 3.727, 10.994], [8.525, 9.845, 12.788], [11.654, 4.808, 8.799], [11.156, 1.58, 3.662], [13.623, 8.816, 8.58], [12.488, 9.379, 3.67], [3.378, 0.63, 5.525], [5.612, 13.077, 4.887], [6.485, 2.792, 7.128], [2.218, 13.718, 9.167], [1.963, 0.705, 13.868], [11.638, 7.033, 11.902], [13.168, 1.86, 1.79], [13.611, 12.967, 10.548], [1.273, 3.182, 9.106], [11.418, 9.214, 10.173], [12.702, 5.416, 4.263], [0.384, 2.402, 6.614], [8.672, 1.311, 6.416], [10.093, 7.935, 0.011], [10.624, 12.138, 8.072], [12.567, 12.09, 4.73], [12.475, 4.208, 0.483], [0.757, 11.635, 6.371]]}}, "structure_relaxed_by_dft": {"cubic_cell_side_angstrom": 13.984, "positions_angstrom": {"Se": [[5.953, 8.552, 4.837], [9.307, 4.665, 9.869], [2.921, 7.621, 2.596], [5.524, 1.898, 0.687], [3.284, 8.07, 7.087], [11.212, 13.48, 11.963], [9.441, 2.45, 10.677], [8.463, 13.414, 8.69], [4.96, 5.594, 0.173], [11.551, 11.565, 13.275], [3.799, 7.814, 10.596], [3.22, 11.195, 9.187], [12.37, 13.836, 8.445], [1.404, 6.514, 13.299], [3.206, 4.603, 8.579], [5.288, 11.647, 10.331], [7.458, 8.363, 10.749], [4.9, 1.134, 8.411], [2.062, 4.231, 2.241], [11.802, 3.952, 6.808], [12.861, 6.822, 1.992], [11.988, 3.451, 12.904], [1.951, 0.405, 3.982], [5.835, 1.22, 10.601], [1.022, 10.064, 12.21], [6.495, 6.353, 7.741], [0.362, 6.934, 8.967], [9.148, 1.137, 0.149], [8.458, 4.542, 13.895], [3.615, 12.927, 12.957], [9.609, 3.132, 4.191], [2.035, 10.799, 5.014], [4.403, 5.048, 4.918], [4.045, 9.388, 13.798], [7.466, 2.835, 3.243], [10.617, 12.23, 1.429], [0.818, 6.126, 5.408], [8.993, 10.601, 1.838], [1.189, 11.664, 1.489], [8.206, 5.864, 6.177], [2.555, 2.76, 12.691], [9.062, 7.152, 2.944], [9.471, 9.544, 5.456]], "Si": [[4.681, 3.48, 13.265], [2.517, 8.328, 12.426], [8.108, 7.786, 4.93], [7.687, 2.672, 0.984], [2.863, 5.986, 1.005], [4.985, 6.912, 6.117], [2.471, 5.777, 3.874], [2.494, 11.071, 13.652], [9.78, 2.948, 12.887], [2.597, 6.78, 8.901], [2.525, 12.26, 3.315], [10.137, 9.167, 3.275]], "Te": [[6.856, 10.112, 9.06], [4.965, 12.069, 2.713], [5.888, 3.722, 11.097], [9.224, 9.897, 11.961], [11.634, 5.314, 9.151], [10.896, 0.676, 4.321], [0.017, 9.508, 8.033], [12.633, 9.221, 2.908], [4.258, 1.263, 4.997], [5.513, 12.823, 5.277], [6.571, 2.602, 7.025], [2.314, 13.541, 9.108], [2.037, 0.688, 0.1], [12.442, 7.408, 11.425], [12.767, 1.009, 2.184], [13.596, 13.498, 10.702], [1.168, 3.18, 9.259], [11.687, 9.723, 9.908], [12.58, 5.555, 4.243], [13.938, 2.532, 6.941], [9.017, 1.322, 6.954], [10.458, 7.871, 13.325], [10.51, 12.102, 7.984], [12.332, 12.078, 4.446], [12.204, 3.588, 1.492], [0.343, 12.218, 6.41]]}}, "run_times": ["a learned potential's quench at 0.5 K/ps in LAMMPS, 4 melts to a run, 4 runs (399 to 400 atoms): 4,478 to 5,227 s each on 4 vCPUs (AMD EPYC).", "a learned potential's quench of 6 small cells in LAMMPS (80 atoms): 214 s on 4 vCPUs (AMD EPYC).", "r²SCAN-D3 relaxation, 6 runs (80 to 81 atoms): 362 to 782 s each on 16 vCPUs (AMD EPYC, Intel Xeon).", "r²SCAN-D3 single point, 6 runs (80 to 81 atoms): 10 to 18 s each on 16 vCPUs (AMD EPYC, Intel Xeon).", "HSE06 single point, 6 runs (80 to 81 atoms): 26 to 43 s each on 16 vCPUs (AMD EPYC)."]}